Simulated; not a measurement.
{"material": "Pm-3m YPd₃(100) on P2₁3 RuSi(100)", "family": "metals on semiconductors and insulators", "design": {"substrate": "RuSi", "film": "YPd3", "fit": 1}, "method": "One abrupt interface between two stoichiometric slabs in vacuum, at 0 K, with the film strained to the substrate. Indices are on the axes of each space group's standard setting. Each crystal was relaxed beforehand in r²SCAN+rVV10 in VASP. The learned potential PET-MAD ranked its faces and endings, and with D3 chose the arrangement, and but for magnetic metals and some other magnets set the film's thinning and inner displacements and each slab's far face, which DFT holds as they are. r²SCAN+rVV10 in our DFT code (PAW, 480 eV, dipole correction) relaxed up to 6 Å on each side of the interface, and the same atoms of each slab alone, for up to three pairs of endings. The values are those of the pair with the highest work of separation less the cost of its two cuts, which is the potential's less what the bare slabs gain in DFT. Band edges are those of the unstrained bulk crystals in HSE06, plus any spin–orbit shift from r²SCAN in VASP, lined up by the atoms' potentials in each slab's middle, and followed to the interface along any field there.", "check_against_measurements": {"summary": "The barriers were compared with published measurements on 249 pairs, whatever face was measured and with a pair's two barriers related by its measured gap, and were 0.45 eV off for electrons and 0.53 for holes (root mean square), with the largest misses on wide gaps. Their differences between two substrates under one metal beat predicting none, though for electrons only narrowly without the gaps of over 5 eV, but those between two metals on one substrate didn't: they were 0.44 eV off against 0.38, though 70% of those measured at 0.2 eV or more had the right sign. The works were compared with those of 62 pairs, mostly from liquid drops on ceramics or glass and then raised by 28% (the median by which the solid metals' calculated surface energies exceed their liquids' measured surface tensions), and were 0.76 J/m² too high on average, most of all on nitrides, SiC and diamond, and their differences were worse than predicting none (1.04 against 0.54 J/m²). The dipole is unchecked. Where two metals' barriers were calculated to differ by 0.65 eV or more, the measured difference was typically a third of that, so a ranking of metals is the calculation's, and may not hold in real contacts. The 25 electron barriers that were calculated at 0.6 eV or less, with 1.5 eV or more for holes, were 0.5 eV too low on average. About a fifth of the library was added after this comparison: most of its magnets, ordered alloys and semimetals, every crystal of over 24 atoms, and those with Pr, Nd or a noble gas. Eleven electron barriers with those metals, seven of them Cr's, were then 0.77 eV off, or 0.43 without Cr on BN, which was 2.2 eV too low. Three more were stopped unfinished.", "properties": {"electron barrier": {"bar": "missed, with an error in a change of substrate of 0.63 eV, against a bar of 0.40 and 1.31 for predicting no change", "least_change_taken_as_resolved": "0.65 eV"}, "hole barrier": {"bar": "missed, with an error in a change of substrate of 0.80 eV, against a bar of 0.40 and 1.71 for predicting no change", "least_change_taken_as_resolved": "0.8 eV"}}, "failed": {"a barrier's change between two metals on one substrate": "an error of 0.44 eV, against a bar of 0.40 and 0.38 for predicting no change", "work of separation": "an error in a change of 1.04 J/m², against a bar of 0.45 and 0.54 for predicting no change"}}, "known_limit": "Against measurements of liquid metals on crystals with a gap, this method's works of separation did worse than predicting no change. They are those of ideal, clean faces, and can be many times the measured ones, above all on diamond, SiC and nitrides.", "warnings": ["Nothing tests how far the two crystals would react in time, or whether this interface could be grown. Other faces, endings or oxygen contents can give very different values."], "caution": "Some of these results are doubtful; see the notes after them.", "substrate": {"formula": "RuSi", "space_group": "P2_13", "lattice_lengths_A": [4.701, 4.701, 4.701], "face": "(100)", "cells_in_the_ending": 1, "outer_planes_before_relaxing": "RuSi, RuSi at 1.1 Å, RuSi at 2.4 Å", "on_the_relaxed_bare_face": "each element's outermost atom lies at a depth of 0.0 Å for Ru and 0.0 Å for Si", "hse06_gap_eV": 0.7, "r2scan_rvv10_gap_without_spin_orbit_coupling_eV": 0.3, "spin_orbit_coupling_included": true, "bare_ionisation_energy_eV": 4.97, "bare_electron_affinity_eV": 4.27}, "film": {"formula": "YPd3", "space_group": "Pm-3m", "lattice_lengths_A": [4.083, 4.083, 4.083], "face": "(100)", "cells_in_the_ending": 1, "outer_planes_before_relaxing": "Pd₂, YPd at 2.0 Å", "on_the_relaxed_bare_face": "each element's outermost atom lies at a depth of 0.0 Å for Pd and 1.8 Å for Y", "note": "The lattice lengths are the unstrained crystal's, and the bare levels the strained film's.", "bare_work_function_eV": 4.78}, "fit": "5 cells of YPd₃(100) on 4 of RuSi(100), with [02-1] along [010], in 88.4 Å² and 220 atoms; the film is strained by +3.0% and +3.0% in the plane and −3.2% along its normal", "values": {"electron_barrier_eV": 0.43, "hole_barrier_eV": 0.27, "work_of_separation_J_per_m2": 3.42, "shortest_distance_across_A": 2.31, "interface_dipole_eV": 0.08}, "standard_errors": {"electron_barrier_eV": 0.2, "hole_barrier_eV": 0.2, "interface_dipole_eV": 0.2}, "definitions": {"electron_barrier_eV": "The substrate's conduction edge less the Fermi level.", "hole_barrier_eV": "The Fermi level less the substrate's valence edge.", "work_of_separation_J_per_m2": "The energy to part the interface into two relaxed slabs, with the film still strained.", "shortest_distance_across_A": "The shortest distance between an atom of the substrate and one of the film.", "interface_dipole_eV": "How far joining raises the film's levels against the substrate's, from where a common vacuum level puts them.", "standard_errors": "Rough allowances for tied endings, a field in a slab, charge in r²SCAN's bands or a semimetal's gap on the k-mesh. They aren't statistical, and leave out the method's own error."}, "search": ["the learned potential PET-MAD, with D3's dispersion, relaxed 32 placings of 2 pairs of endings, and has a work of separation of 3.66 J/m² for this one", "RuSi ends, before relaxing and in one cell of its face, in RuSi, RuSi at 1.1 Å, RuSi at 2.4 Å", "YPd₃ ends, before relaxing and in one cell of its face, in Pd₂, YPd at 2.0 Å"], "other_endings": ["in the same DFT with YPd₃ ending in YPd, Pd₂ at 2.0 Å, which ranks 0.51 J/m² behind: electron barrier 0.42 eV, hole barrier 0.27 eV, dipole −1.12 eV and work of separation 2.92 J/m², with a bare work function of 3.58 eV for YPd₃ and Pd–Si nearest across (its joined cell's furthest atom, of Pd, moved 0.43 Å; less sure, for charge in r²SCAN's own bands and states deep in a bare slab's gap)"], "bonding": "shortest distance across 2.31 Å (Pd–Si, the film's atom first); contacts within 1.17 times their covalent radii and 0.7 Å of both atoms' shortest: Pd–Si 18.1 per nm² at 2.31–2.83 Å, Pd–Ru 23.8 per nm² at 2.54–3.17 Å", "structure": {"cell_A": [[9.402, 0.0, 0.0], [0.0, 9.402, 0.0], [0.0, 0.0, 48.0]], "symbols": "Ru Si Si Ru Ru Si Si Ru Ru Si Si Ru Ru Si Si Ru Ru Si Si Ru Ru Si Si Ru Ru Si Si Ru Ru Si Si Ru Ru Si Si Ru Ru Si Si Ru Ru Si Si Ru Ru Si Si Ru Ru Si Si Ru Ru Si Si Ru Ru Si Si Ru Ru Si Si Ru Ru Si Si Ru Ru Si Si Ru Ru Si Si Ru Ru Si Si Ru Ru Si Si Ru Ru Si Si Ru Ru Si Si Ru Ru Si Si Ru Ru Si Si Ru Ru Si Si Ru Ru Si Si Ru Ru Si Si Ru Ru Si Si Ru Ru Si Si Ru Ru Si Si Ru Ru Si Si Ru Ru Si Si Ru Ru Si Si Ru Ru Si Si Ru Ru Si Si Ru Ru Si Si Ru Ru Si Si Ru Ru Si Si Ru Ru Si Si Ru Y Pd Pd Pd Y Pd Pd Pd Y Pd Pd Pd Y Pd Pd Pd Y Pd Pd Pd Y Pd Pd Pd Y Pd Pd Pd Y Pd Pd Pd Y Pd Pd Pd Y Pd Pd Pd Y Pd Pd Pd Y Pd Pd Pd Y Pd Pd Pd Y Pd Pd Pd Y Pd Pd Pd", "substrate_atoms": 160, "positions_from_the_learned_potential_A": [[0.49, 2.01, 7.25], [2.88, 2.8, 7.28], [0.42, 4.34, 7.98], [2.85, 0.48, 8.13], [1.84, 2.91, 9.46], [4.28, 1.94, 9.47], [1.95, 0.43, 10.34], [4.15, 4.15, 10.48], [0.55, 1.79, 11.7], [2.77, 2.77, 11.85], [0.41, 4.29, 12.67], [2.92, 0.56, 12.83], [1.79, 2.92, 14.05], [4.29, 1.94, 14.2], [1.94, 0.41, 15.02], [4.14, 4.14, 15.18], [0.56, 1.79, 16.4], [2.76, 2.76, 16.55], [0.41, 4.29, 17.38], [2.92, 0.56, 17.53], [1.79, 2.92, 18.75], [4.29, 1.94, 18.9], [1.94, 0.41, 19.73], [4.14, 4.14, 19.88], [0.56, 1.79, 21.1], [2.76, 2.76, 21.25], [0.41, 4.29, 22.08], [2.92, 0.56, 22.23], [1.79, 2.92, 23.45], [4.29, 1.94, 23.6], [1.92, 0.42, 24.42], [4.15, 4.15, 24.58], [0.55, 1.8, 25.8], [2.74, 2.79, 25.92], [0.39, 4.24, 26.83], [2.87, 0.57, 26.81], [1.83, 2.85, 28.16], [4.2, 2.0, 28.24], [1.9, 0.38, 28.99], [4.21, 4.37, 29.16], [0.49, 6.71, 7.25], [2.88, 7.5, 7.28], [0.42, 9.04, 7.98], [2.85, 5.18, 8.13], [1.84, 7.62, 9.46], [4.28, 6.64, 9.47], [1.95, 5.13, 10.34], [4.15, 8.85, 10.48], [0.55, 6.49, 11.7], [2.77, 7.47, 11.85], [0.41, 8.99, 12.67], [2.92, 5.27, 12.83], [1.79, 7.62, 14.05], [4.29, 6.64, 14.2], [1.94, 5.11, 15.02], [4.14, 8.84, 15.18], [0.56, 6.49, 16.4], [2.76, 7.46, 16.55], [0.41, 8.99, 17.38], [2.92, 5.27, 17.53], [1.79, 7.62, 18.75], [4.29, 6.64, 18.9], [1.94, 5.11, 19.73], [4.14, 8.84, 19.88], [0.56, 6.49, 21.1], [2.76, 7.46, 21.25], [0.41, 8.99, 22.08], [2.92, 5.27, 22.23], [1.79, 7.62, 23.45], [4.29, 6.64, 23.6], [1.93, 5.11, 24.42], [4.15, 8.84, 24.56], [0.55, 6.47, 25.79], [2.74, 7.48, 25.91], [0.37, 9.02, 26.81], [2.87, 5.29, 26.84], [1.78, 7.57, 28.1], [4.35, 6.6, 28.32], [1.73, 5.24, 28.93], [4.26, 8.88, 28.99], [5.19, 2.01, 7.25], [7.59, 2.8, 7.28], [5.12, 4.34, 7.98], [7.55, 0.48, 8.13], [6.54, 2.91, 9.46], [8.98, 1.94, 9.47], [6.65, 0.43, 10.34], [8.85, 4.15, 10.48], [5.25, 1.79, 11.7], [7.47, 2.77, 11.85], [5.11, 4.29, 12.67], [7.62, 0.56, 12.83], [6.49, 2.92, 14.05], [8.99, 1.94, 14.2], [6.64, 0.41, 15.02], [8.84, 4.14, 15.18], [5.27, 1.79, 16.4], [7.46, 2.76, 16.55], [5.11, 4.29, 17.38], [7.62, 0.56, 17.53], [6.49, 2.92, 18.75], [8.99, 1.94, 18.9], [6.64, 0.41, 19.73], [8.84, 4.14, 19.88], [5.27, 1.79, 21.1], [7.46, 2.76, 21.25], [5.11, 4.29, 22.08], [7.62, 0.56, 22.23], [6.49, 2.92, 23.45], [8.99, 1.94, 23.6], [6.63, 0.41, 24.42], [8.84, 4.14, 24.58], [5.24, 1.79, 25.77], [7.43, 2.8, 25.92], [5.09, 4.33, 26.82], [7.55, 0.6, 26.83], [6.46, 2.88, 28.11], [8.95, 1.95, 28.42], [6.41, 0.6, 28.94], [8.97, 4.21, 29.28], [5.19, 6.71, 7.25], [7.59, 7.5, 7.28], [5.12, 9.04, 7.98], [7.55, 5.18, 8.13], [6.54, 7.62, 9.46], [8.98, 6.64, 9.47], [6.65, 5.13, 10.34], [8.85, 8.85, 10.48], [5.25, 6.49, 11.7], [7.47, 7.47, 11.85], [5.11, 8.99, 12.67], [7.62, 5.27, 12.83], [6.49, 7.62, 14.05], [8.99, 6.64, 14.2], [6.64, 5.11, 15.02], [8.84, 8.84, 15.18], [5.27, 6.49, 16.4], [7.46, 7.46, 16.55], [5.11, 8.99, 17.38], [7.62, 5.27, 17.53], [6.49, 7.62, 18.75], [8.99, 6.64, 18.9], [6.64, 5.11, 19.73], [8.84, 8.84, 19.88], [5.27, 6.49, 21.1], [7.46, 7.46, 21.25], [5.11, 8.99, 22.08], [7.62, 5.27, 22.23], [6.49, 7.62, 23.45], [8.99, 6.64, 23.6], [6.64, 5.12, 24.43], [8.84, 8.84, 24.58], [5.29, 6.5, 25.81], [7.48, 7.46, 25.95], [5.14, 8.96, 26.75], [7.62, 5.26, 26.9], [6.58, 7.56, 28.17], [9.02, 6.6, 28.33], [6.68, 5.04, 29.1], [8.79, 9.03, 29.09], [4.61, 7.81, 40.75], [3.67, 4.99, 40.52], [5.55, 5.93, 38.75], [2.73, 6.87, 38.75], [4.61, 7.81, 36.74], [3.67, 4.99, 36.75], [5.54, 5.87, 34.79], [2.72, 6.74, 34.82], [4.52, 7.79, 32.93], [3.75, 5.01, 32.79], [5.56, 6.18, 30.8], [2.99, 6.58, 30.51], [6.49, 4.05, 40.75], [5.55, 1.23, 40.52], [7.43, 2.17, 38.75], [4.61, 3.11, 38.75], [6.49, 4.05, 36.74], [5.55, 1.23, 36.75], [7.45, 2.21, 34.71], [4.68, 3.16, 34.75], [6.54, 4.06, 32.44], [5.61, 1.2, 32.94], [7.57, 2.03, 30.66], [4.86, 2.14, 30.53], [0.85, 5.93, 40.75], [9.31, 3.11, 40.52], [1.79, 4.05, 38.75], [8.37, 4.99, 38.75], [0.85, 5.93, 36.74], [9.31, 3.11, 36.75], [1.78, 4.08, 34.74], [8.36, 4.94, 34.72], [0.79, 5.87, 32.59], [9.31, 3.11, 32.76], [2.06, 3.95, 30.88], [8.16, 6.65, 30.53], [2.73, 2.17, 40.75], [1.79, 8.75, 40.52], [3.67, 0.29, 38.75], [0.85, 1.23, 38.75], [2.73, 2.17, 36.74], [1.79, 8.75, 36.75], [3.74, 0.35, 34.87], [0.79, 1.34, 34.82], [2.8, 2.21, 32.89], [1.79, 8.75, 33.31], [3.2, 0.14, 31.19], [0.81, 1.61, 30.64], [8.37, 0.29, 40.75], [7.43, 6.87, 40.52], [9.31, 7.81, 38.75], [6.49, 8.75, 38.75], [8.37, 0.29, 36.74], [7.43, 6.87, 36.75], [9.24, 7.74, 34.83], [6.5, 8.78, 34.83], [8.47, 0.21, 32.71], [7.32, 6.9, 33.02], [0.94, 8.16, 30.91], [6.38, 8.78, 30.95]], "relaxed_positions_A": [[0.49, 2.01, 7.25], [2.88, 2.8, 7.28], [0.42, 4.34, 7.98], [2.85, 0.48, 8.13], [1.84, 2.91, 9.46], [4.28, 1.94, 9.47], [1.95, 0.43, 10.34], [4.15, 4.15, 10.48], [0.55, 1.79, 11.7], [2.77, 2.77, 11.85], [0.41, 4.29, 12.67], [2.92, 0.56, 12.83], [1.79, 2.92, 14.05], [4.29, 1.94, 14.2], [1.94, 0.41, 15.02], [4.14, 4.14, 15.18], [0.56, 1.79, 16.4], [2.76, 2.76, 16.55], [0.41, 4.29, 17.38], [2.92, 0.56, 17.53], [1.79, 2.92, 18.75], [4.29, 1.94, 18.9], [1.94, 0.41, 19.73], [4.14, 4.14, 19.88], [0.56, 1.79, 21.1], [2.76, 2.76, 21.25], [0.41, 4.29, 22.08], [2.92, 0.56, 22.23], [1.79, 2.92, 23.45], [4.29, 1.94, 23.6], [1.93, 0.41, 24.43], [4.14, 4.14, 24.56], [0.56, 1.79, 25.78], [2.75, 2.78, 25.93], [0.41, 4.28, 26.8], [2.88, 0.56, 26.85], [1.8, 2.87, 28.12], [4.2, 2.01, 28.25], [1.93, 0.34, 29.05], [4.2, 4.33, 29.2], [0.49, 6.71, 7.25], [2.88, 7.5, 7.28], [0.42, 9.04, 7.98], [2.85, 5.18, 8.13], [1.84, 7.62, 9.46], [4.28, 6.64, 9.47], [1.95, 5.13, 10.34], [4.15, 8.85, 10.48], [0.55, 6.49, 11.7], [2.77, 7.47, 11.85], [0.41, 8.99, 12.67], [2.92, 5.27, 12.83], [1.79, 7.62, 14.05], [4.29, 6.64, 14.2], [1.94, 5.11, 15.02], [4.14, 8.84, 15.18], [0.56, 6.49, 16.4], [2.76, 7.46, 16.55], [0.41, 8.99, 17.38], [2.92, 5.27, 17.53], [1.79, 7.62, 18.75], [4.29, 6.64, 18.9], [1.94, 5.11, 19.73], [4.14, 8.84, 19.88], [0.56, 6.49, 21.1], [2.76, 7.46, 21.25], [0.41, 8.99, 22.08], [2.92, 5.27, 22.23], [1.79, 7.62, 23.45], [4.29, 6.64, 23.6], [1.93, 5.11, 24.43], [4.14, 8.83, 24.57], [0.55, 6.48, 25.78], [2.75, 7.48, 25.93], [0.38, 9.03, 26.84], [2.9, 5.28, 26.85], [1.78, 7.56, 28.12], [4.34, 6.59, 28.38], [1.77, 5.22, 28.95], [4.27, 8.9, 29.03], [5.19, 2.01, 7.25], [7.59, 2.8, 7.28], [5.12, 4.34, 7.98], [7.55, 0.48, 8.13], [6.54, 2.91, 9.46], [8.98, 1.94, 9.47], [6.65, 0.43, 10.34], [8.85, 4.15, 10.48], [5.25, 1.79, 11.7], [7.47, 2.77, 11.85], [5.11, 4.29, 12.67], [7.62, 0.56, 12.83], [6.49, 2.92, 14.05], [8.99, 1.94, 14.2], [6.64, 0.41, 15.02], [8.84, 4.14, 15.18], [5.27, 1.79, 16.4], [7.46, 2.76, 16.55], [5.11, 4.29, 17.38], [7.62, 0.56, 17.53], [6.49, 2.92, 18.75], [8.99, 1.94, 18.9], [6.64, 0.41, 19.73], [8.84, 4.14, 19.88], [5.27, 1.79, 21.1], [7.46, 2.76, 21.25], [5.11, 4.29, 22.08], [7.62, 0.56, 22.23], [6.49, 2.92, 23.45], [8.99, 1.94, 23.6], [6.63, 0.41, 24.43], [8.84, 4.13, 24.57], [5.23, 1.81, 25.78], [7.44, 2.8, 25.94], [5.1, 4.32, 26.81], [7.56, 0.6, 26.83], [6.45, 2.89, 28.13], [8.95, 1.94, 28.39], [6.52, 0.53, 29.0], [8.98, 4.2, 29.24], [5.19, 6.71, 7.25], [7.59, 7.5, 7.28], [5.12, 9.04, 7.98], [7.55, 5.18, 8.13], [6.54, 7.62, 9.46], [8.98, 6.64, 9.47], [6.65, 5.13, 10.34], [8.85, 8.85, 10.48], [5.25, 6.49, 11.7], [7.47, 7.47, 11.85], [5.11, 8.99, 12.67], [7.62, 5.27, 12.83], [6.49, 7.62, 14.05], [8.99, 6.64, 14.2], [6.64, 5.11, 15.02], [8.84, 8.84, 15.18], [5.27, 6.49, 16.4], [7.46, 7.46, 16.55], [5.11, 8.99, 17.38], [7.62, 5.27, 17.53], [6.49, 7.62, 18.75], [8.99, 6.64, 18.9], [6.64, 5.11, 19.73], [8.84, 8.84, 19.88], [5.27, 6.49, 21.1], [7.46, 7.46, 21.25], [5.11, 8.99, 22.08], [7.62, 5.27, 22.23], [6.49, 7.62, 23.45], [8.99, 6.64, 23.6], [6.64, 5.11, 24.44], [8.84, 8.83, 24.58], [5.29, 6.48, 25.79], [7.48, 7.47, 25.97], [5.16, 8.99, 26.77], [7.62, 5.25, 26.91], [6.55, 7.55, 28.15], [9.01, 6.61, 28.38], [6.68, 5.04, 29.13], [8.83, 9.04, 29.12], [4.61, 7.82, 40.82], [3.67, 4.99, 40.59], [5.55, 5.94, 38.82], [2.73, 6.87, 38.82], [4.61, 7.81, 36.81], [3.67, 5.0, 36.82], [5.54, 5.87, 34.85], [2.72, 6.75, 34.89], [4.52, 7.8, 32.99], [3.72, 5.03, 32.84], [5.56, 6.1, 30.88], [3.02, 6.6, 30.54], [6.5, 4.06, 40.82], [5.55, 1.23, 40.59], [7.43, 2.17, 38.82], [4.61, 3.11, 38.82], [6.49, 4.05, 36.81], [5.55, 1.23, 36.82], [7.46, 2.2, 34.78], [4.68, 3.15, 34.8], [6.53, 4.03, 32.57], [5.61, 1.2, 32.97], [7.62, 2.1, 30.7], [4.97, 1.96, 30.47], [0.85, 5.94, 40.82], [9.31, 3.11, 40.59], [1.79, 4.06, 38.82], [8.37, 4.99, 38.82], [0.85, 5.93, 36.81], [9.31, 3.11, 36.82], [1.78, 4.08, 34.8], [8.36, 4.95, 34.78], [0.75, 5.92, 32.7], [9.34, 3.1, 32.82], [1.97, 4.06, 30.96], [8.15, 6.61, 30.59], [2.73, 2.18, 40.82], [1.79, 8.76, 40.59], [3.67, 0.29, 38.82], [0.85, 1.23, 38.82], [2.73, 2.17, 36.81], [1.79, 8.76, 36.82], [3.75, 0.37, 34.91], [0.8, 1.35, 34.88], [2.81, 2.24, 32.91], [1.78, 8.76, 33.39], [3.16, 0.16, 31.24], [0.86, 1.69, 30.59], [8.38, 0.29, 40.82], [7.43, 6.88, 40.59], [9.31, 7.82, 38.82], [6.49, 8.75, 38.82], [8.37, 0.29, 36.81], [7.43, 6.88, 36.82], [9.23, 7.74, 34.88], [6.51, 8.79, 34.88], [8.47, 0.24, 32.74], [7.32, 6.91, 33.07], [0.92, 8.15, 30.97], [6.38, 8.74, 31.0]], "largest_force_eV_per_A": 0.063}, "notes_on_the_results": {"warnings": ["Alone, the slab of RuSi has states deep in its gap, as a face that isn't fully reconstructed does. Its bare levels, the dipole and the work may therefore be far from a real surface's, and so may the line-up where the crystals hardly bond.", "The Fermi level has reached r²SCAN's own valence band, whose carriers hold it back, so the barriers are less sure. The edges are read just behind the relaxed atoms.", "The joined cell has rearranged, moving an atom of Pd in YPd₃ by 1.7 Å, and another search could end elsewhere."]}, "run_times": ["structure search with the learned potential PET-MAD and D3 (220 atoms): 617 s on 16 vCPUs (AMD EPYC).", "r²SCAN+rVV10 potentials and edges of a bulk crystal in our DFT code (8 atoms): 6 s on 16 vCPUs (AMD EPYC).", "HSE06 band edges of a bulk crystal in our DFT code (8 atoms): 9 s on 16 vCPUs (AMD EPYC).", "r²SCAN+rVV10 relaxation of a slab in our DFT code, 5 runs (60 to 220 atoms): 52 to 1,744 s each on 16 vCPUs (Intel Xeon).", "r²SCAN+rVV10 single point of a slab in our DFT code, 2 runs (220 atoms): 373 to 670 s each on 60 vCPUs (AMD EPYC, Intel Xeon).", "r²SCAN+rVV10 single point of a slab in our DFT code, 3 runs (60 to 160 atoms): 62 to 366 s each on 16 vCPUs (Intel Xeon)."]}